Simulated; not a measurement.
{"reaction": "Pt(CH3)2(CO)2 + AlCl3 → Pt(CH3)Cl(CO)2 + Al(CH3)Cl2", "what": "Exchange of ligands in the gas: CH3 on Pt changes places with Cl on the Al of AlCl3.", "about": "One reaction of two uncharged molecules in the gas. The first is a precursor for atomic layer or chemical vapour deposition, a fragment of one or the product of its earlier exchanges, and the other a co-reactant, etchant, by-product or radical that it may meet. Such reactions run where doses overlap, and are only analogues of those on a surface. The reaction was listed by rule, so the same pair may react faster in another way, and its molecules may never have been made. Each is taken as a monomer, though some, such as BH3 and many of Al's, dimerise. Formulas show which atoms are joined, and no multiple bonds.", "method": {"program": "PySCF 2.15.1, in Gaussian basis sets with density fitting. Elements beyond Kr have scalar-relativistic core potentials, and lighter ones no relativity.", "search": "The learned potential OrbMol-v2 searched each molecule's shapes, conformers and spins. It sought the path from random guesses with the bonds half made, and by drawing the free molecules together, and followed each saddle down on both sides. Isomers of one complex are taken to interconvert freely.", "structures": "The lowest few forms of each molecule and the lowest path's saddles were relaxed in ωB97X-D3(BJ), in def2-TZVP with def2-SVP on C and H. So were that path's intermediates, and the reactants' complex and the deepest one where the potential binds them by over 34 kJ/mol, in one whole spin. That functional also gave the harmonic vibrations (by finite differences), the dipoles, the Mayer bond orders and the Hirshfeld charges, whose free atoms are spherical, spin-restricted Hartree–Fock ones.", "energies": "Single points on those structures in def2-TZVPD, with no counterpoise correction. ωB97M-V is the main method, and each molecule has the spin that is lowest in it. Open shells are unrestricted, and so is a singlet saddle, pair's complex or molecule with a partly filled d shell, where ωB97X-D3(BJ) finds that lower. Those states were tested for stability only in that functional, from which the others start. The d⁰ molecules of Cr, Ru and Os were tested too, unless a doubt says otherwise, but are taken as open shells only where all four functionals prefer that by 8 kJ/mol or more, since exact exchange favours it. Other singlet molecules are restricted and untested. r²SCAN has no exact exchange, and usually puts barriers too low. Spin–orbit coupling is left out, but for the levels of free O, OH and halogen atoms, which are from separate first-order PBE0 runs in our DFT code.", "CCSD(T)": "On restricted Hartree–Fock orbitals with a frozen core, in def2-TZVPP, plus MP2's change on going to def2-QZVPP. It isn't extrapolated to a complete basis. Transition metals' outer s and p shells, and the d shells of Ga to Br and In to I, are correlated in these valence bases with no counterpoise correction, which overbinds their saddles and complexes (by up to 26 kJ/mol, or 39%, in a few tests in MP2).", "thermal_terms": "Ideal gases at 1 bar, of rigid rotors with unscaled harmonic vibrations, each in one conformer. The entropy of modes under about 100 cm⁻¹ is damped by Grimme's formula. All the methods share these terms.", "rates": "Transition-state theory from the free reactants over each saddle, with Eckart's tunnelling. That is in series with their meeting, as hard spheres 5 Å across, and with the products' parting, by detailed balance with such a meeting (or for a single product, with its falling apart at kT/h). They're forward rates, in the limit of high pressure, with any complex in a steady state. An error of 10 kJ/mol changes one eightfold at 300 °C. The shared entropies' error can be tenfold too, and isn't in the spread."}, "known_errors": ["Against measurements on small molecules, ωB97M-V missed three of our five marks. Its reaction enthalpies are off by 7 kJ/mol on average (8%) in 27 cases with no transition metal, which passed, and by 20 (24%) in 14 with one, which missed. Its 16 rates of abstraction are off threefold on average, which passed. Its 12 other rates are off twentyfold, and their changes between like cases by 106%, which missed. The worst are its only two of transition metals: Ti(NMe2)4 with NH3 is ten million times too slow, for no known reason, and Fe(CO)4 with H2, which changes spin, 20,000 times too fast. Its 20 activation energies are off by 7 kJ/mol (42%), which missed. In that order CCSD(T), which lacks that Ti case, is off by 6%, 16%, elevenfold, eightfold and 21%. Four more cases have no calculated rate. Nearly all the rates are of silanes and germanes, and none is of Mo, W, Ru, Rh or Ir, nor of an exchange between centres, a silylation, an addition to an oxo or a transfer of O.", "In 47 random cases with a rate, most of them small, a separate search from other random starts gave one over ten times higher in 1 (2%), by 300,000 times, and over ten times lower in 2.", "DFT refines only the potential's lowest saddle for a stage, unless that fails. "], "molecules": {"Pt(CH3)2(CO)2": {"spin": "singlet", "reacting_bonds": ["Pt–C 2.09 Å, order 0.88"], "charges_e": ["Pt +0.27"], "dipole_D": 1.46, "symmetry_number": 2}, "AlCl3": {"spin": "singlet", "reacting_bonds": ["Al–Cl 2.07 Å, order 1.27"], "charges_e": ["Al +0.54"], "dipole_D": 0.0, "symmetry_number": 6}, "Pt(CH3)Cl(CO)2": {"spin": "singlet", "reacting_bonds": ["Pt–Cl 2.30 Å, order 0.77"], "charges_e": ["Pt +0.30"], "dipole_D": 3.94, "symmetry_number": 1}, "Al(CH3)Cl2": {"spin": "singlet", "reacting_bonds": ["Al–C 1.93 Å, order 1.13"], "charges_e": ["Al +0.56"], "dipole_D": 2.13, "symmetry_number": 2}}, "reaction_enthalpy_at_298_K_kJ_mol": {"ωB97M-V": 36.5, "PW6B95-D3(BJ)": 34.7, "PBE0-D3(BJ)": 35.4, "r²SCAN-D4": 37.4, "CCSD(T)": 44.1, "range": "9.4 kJ/mol, 25% of their mean size", "signs": "agree"}, "of_which_zero_point_kJ_mol": -2.6, "reaction_entropy_at_298_K_J_mol_K": 16.6, "ωB97M-V_reaction_free_energy_at_1_bar_kJ_mol": {"100 °C": 30.5, "200 °C": 29.1, "300 °C": 27.7, "400 °C": 26.4}, "paths": [{"whole_spin": "singlet", "tries": 128, "path": "The lowest found. A lower one may exist.", "stages": [{"saddle_between": "the reactants' complex and the products' complex, by descents on the potential, whose saddle is like this one", "imaginary_mode_cm-1": "123i", "enthalpy_over_the_free_reactants_at_298_K_kJ_mol": {"ωB97M-V": 0.7, "PW6B95-D3(BJ)": -0.1, "PBE0-D3(BJ)": 0.7, "r²SCAN-D4": 4.9, "range": "5.0 kJ/mol, of values near zero", "signs": "too near zero to tell"}, "of_which_zero_point_kJ_mol": 1.9, "entropy_at_298_K_J_mol_K": -189.8, "parting": ["Pt–C 2.55 Å, order 0.22", "Al–Cl 2.22 Å, order 0.75"], "forming": ["Pt–Cl 2.51 Å, order 0.37", "Al–C 2.00 Å, order 0.88"], "charge_on_the_first_reactants_atoms_e": 0.34, "structure_Å": "Pt 0.00 0.00 0.00; C -1.36 -1.28 0.89; H -1.89 -1.79 0.07; H -2.10 -0.74 1.50; H -0.85 -2.03 1.51; C 0.79 -2.11 -1.19; H 1.45 -1.83 -0.35; H 0.17 -2.96 -0.87; H 1.52 -2.49 -1.94; C 0.37 0.52 1.75; O 0.58 0.82 2.82; C 1.27 1.31 -0.89; O 1.95 2.12 -1.29; Al -0.17 -1.19 -2.68; Cl -1.64 0.27 -1.89; Cl -1.24 -2.67 -3.75; Cl 1.21 -0.04 -3.83"}], "lowest_complexes_found": [{"what": "the reactants' complex", "enthalpy_over_the_free_reactants_at_298_K_kJ_mol": {"ωB97M-V": -74.1, "PW6B95-D3(BJ)": -75.7, "PBE0-D3(BJ)": -71.3, "r²SCAN-D4": -66.3, "range": "9.4 kJ/mol, 13% of their mean size", "signs": "agree"}, "entropy_at_298_K_J_mol_K": -172.4, "parting": ["Pt–C 2.07 Å, order 0.91", "Al–Cl 2.12 Å, order 1.10"], "forming": ["Pt–Cl 3.55 Å, order 0.03", "Al–C 3.09 Å, order 0.08"], "other_bonds_between_the_two": ["Pt–Al 2.53 Å, order 0.54"], "charge_on_the_first_reactants_atoms_e": 0.36}]}], "rates": {"°C": [100, 200, 300, 400], "log10_rate_constant_cm3_per_molecule_and_s": {"ωB97M-V": [-16.5, -16.3, -16.1, -16.0], "PW6B95-D3(BJ)": [-16.4, -16.2, -16.1, -15.9], "PBE0-D3(BJ)": [-16.5, -16.3, -16.1, -16.0], "r²SCAN-D4": [-17.1, -16.8, -16.5, -16.3], "range": [0.7, 0.6, 0.4, 0.4]}, "ωB97M-V_log10_chance_per_collision": [-6.8, -6.7, -6.6, -6.5], "ωB97M-V_limited_at_300_°C_by": "a saddle", "ωB97M-V_tunnelling_factor_at_the_highest_saddle": [1.0, 1.0, 1.0, 1.0]}, "doubts": ["Some of these results are doubtful; see the notes after them."], "notes_on_the_results": {"doubts": ["Its highest saddle lies below the free reactants in electronic energy, where transition-state theory overstates the rate. No barrier was sought on the way into the complex before it."]}, "run_times": ["search over shapes, conformers and spins, with the learned potential OrbMol-v2, 4 runs (4 to 13 atoms): 13 to 45 s each on 4 vCPUs (AMD EPYC, Intel Xeon).", "ωB97X-D3(BJ) relaxations and vibrations, and single points in four functionals, in PySCF, 2 runs (10 to 13 atoms): 328 to 477 s each on 8 vCPUs (AMD EPYC).", "ωB97X-D3(BJ) relaxations and vibrations, and single points in four functionals, in PySCF, 2 runs (4 to 7 atoms): 68 to 96 s each on 4 vCPUs (AMD EPYC).", "search for a reaction's path, with the learned potential OrbMol-v2, 2 runs (17 atoms): 640 to 659 s each on 16 vCPUs (AMD EPYC).", "ωB97X-D3(BJ) saddle search and vibrations, and single points in four functionals, in PySCF (17 atoms): 1,570 s on 16 vCPUs (AMD EPYC).", "ωB97X-D3(BJ) relaxation of a complex, its vibrations, and single points in four functionals, in PySCF (17 atoms): 2,341 s on 16 vCPUs (AMD EPYC).", "CCSD(T) in a triple-zeta basis, and MP2 in that and a quadruple-zeta one, in PySCF, 2 runs (10 to 13 atoms): 1,500 to 2,012 s each on 16 vCPUs (AMD EPYC, Intel Xeon).", "CCSD(T) in a triple-zeta basis, and MP2 in that and a quadruple-zeta one, in PySCF (4 atoms): 81 s on 4 vCPUs (AMD EPYC).", "CCSD(T) in a triple-zeta basis, and MP2 in that and a quadruple-zeta one, in PySCF (7 atoms): 114 s on 8 vCPUs (AMD EPYC)."]}